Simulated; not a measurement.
{"formula": "MgNb4S8", "space_group": "P6_3/mmc", "property": "magnetic ground state among collinear orders", "method": {"name": "r²SCAN", "program": "dft", "known_error": "On metals with no moment on V to Ni or in an f shell in our tests, it told rightly whether a magnet has a net moment or is an antiferromagnet in 4 of 7, gave moments to 7 of 18 that have no magnetic order, and made weak magnets' moments several times too large. Its competing phases and elements may have used any of our builds. Put on one zero, their energies agreed within 0.13 meV per atom in nine of ten, but about one magnetic run in fifty ended in another state."}, "notes": ["The moments are spins alone, and a site's is that within a sphere whose radius is about 0.4 of its atom's shortest bond.", "A label such as Nb1 counts that element's sites, in the structure's order.", "The polarisation is averaged over about 0.1 eV."], "caution": "Some of these results are doubtful; see the notes after them.", "values": {"magnetic_order": "ferromagnetic", "kind_of_order_is_decided_in_this_method": false, "net_moment_μB_per_formula_unit": 0.06, "magnetisation_T": 0.003, "site_moments_μB": {"Nb1": -0.08, "Nb2": 0.04}, "spin_polarisation_at_fermi_level_percent": 23, "list_of_orders": [{"order": "parallel spins", "energy_meV_per_magnetic_atom": 0}, {"order": "no moments", "energy_meV_per_magnetic_atom": 2.5}]}, "structure": {"cell": {"a": 6.719, "c": 12.858}, "sites": [["Mg", "2a", 0, 0, 0], ["Nb", "2b", 0, 0, 0.25], ["Nb", "6h", 0.4935, 0.987, 0.25], ["S", "4f", "1/3", "2/3", 0.1265], ["S", "12k", 0.1679, 0.3358, 0.6297]], "relaxed_in": "r²SCAN", "starting_structure": "a guess, made by putting other elements into another crystal's structure, and relaxing or resizing it with learned potentials"}, "ground_state": {"method": "r²SCAN", "program": "dft", "energy_above_hull_meV_per_atom": 0}, "notes_on_the_results": {"notes": ["By their coarse meshes of k-points, the list's energies can be several meV off.", "The magnetic order is undecided, since the lowest states are too close to rank with confidence. The values are for one of them. DFT often gives a metal weak moments that the real one lacks, so this one's may not be real.", "No state is clearly lower than this one, of those found from nine collinear starts. The list's distances and energies, per magnetic atom, are from rougher runs with fewer k-points, on the structure relaxed from parallel spins. With the full k-points, and relaxed only where that promised a gain, the best other state lies 1.9 meV per magnetic atom higher. One rougher run, whose opposed spins are slight within the atomic spheres, ended 1.3 meV per magnetic atom above parallel spins, and isn't counted among the other states. The atoms that count as magnetic here are 1/4 of the Nb."]}}